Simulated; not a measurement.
{"formula": "MgAs2O6", "space_group": "P6_3/mcm", "property": "band gap", "method": {"name": "HSE06, without phonons or spin–orbit coupling, but for the values that name the coupling", "program": "dft", "known_error": "In our tests on crystals other than halides to which it gave 4 to 6 eV, HSE06 missed 14 measured band gaps by 0.4 eV on average, nearly always too narrow, and 28 edges of absorption by as much, either way."}, "notes": ["HSE06's band edges were sought on its k-mesh, at points where the ground state's bands lie at or near their edges, and where its own levels pointed to a narrower gap. So a place that symmetry doesn't fix is usually taken from those bands, and is only rough.", "Coordinates of k are in the reciprocal axes of the conventional cell."], "values": {"band_gap_eV": 5.14, "gap_type": "indirect", "valence_top_at": "M", "conduction_bottom_at": "Γ", "least_direct_gap_eV": 5.45, "least_direct_gap_at": "near k = (0.04, 0, 0)", "band_gap_with_spin_orbit_eV": 5.14}, "structure": {"cell": {"a": 4.751, "c": 9.483}, "sites": [["Mg", "2a", 0, 0, 0.25], ["As", "4d", "1/3", "2/3", 0], ["O", "12k", 0.363, 0, 0.1072]], "relaxed_in": "r²SCAN", "starting_structure": "a guess, made by putting other elements into another crystal's structure, and relaxing or resizing it with learned potentials"}, "ground_state": {"method": "r²SCAN", "program": "dft", "energy_above_hull_meV_per_atom": 47, "band_gap_eV": 3.91, "magnetic_order": "none"}, "notes_on_the_results": {"notes": ["Spin–orbit coupling doesn't change the gap in r²SCAN on this structure, and so is taken not to change HSE06's.", "The remaining notes are on the crystal's structure and ground state.", "The crystal lies 47 meV per atom above another structure of this formula, one built by analogy with a form of CaAs₂O₆, in space group P-31m."]}, "run_times": {"this_property": ["HSE06 single point with band energies (18 atoms, 32 k-points, bands at 3 k-points): 16 s on 16 vCPUs (AMD EPYC).", "r²SCAN+SOC single point with band energies (18 atoms, 75 k-points, with a search for the band edges over many further k-points): 9 s on 16 vCPUs (AMD EPYC).", "Together these used 6.7 vCPU-minutes.", "Of these, the runs added for a study of the band edges with spin–orbit coupling (methods run: r²SCAN+SOC) used 2.4 vCPU-minutes.", "A calculation may also rest on runs that weren't added for it."]}}